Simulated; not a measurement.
{"material": "Cmce P(010) on Im-3 IrSb₃(110)", "family": "junctions of semiconductors and insulators", "design": {"substrate": "IrSb3", "film": "P", "fit": 1}, "method": "One abrupt interface between two stoichiometric slabs in vacuum, at 0 K, with the film strained to the substrate. Indices are on the axes of each space group's standard setting. Each crystal was relaxed beforehand in r²SCAN+rVV10 in VASP. The learned potential PET-MAD ranked its faces and endings, and with D3 chose the arrangement, and but for magnetic metals and some other magnets set the film's thinning and inner displacements and each slab's far face, which DFT holds as they are. r²SCAN+rVV10 in our DFT code (PAW, 480 eV, dipole correction) relaxed up to 6 Å on each side of the interface, and the same atoms of each slab alone, for up to three pairs of endings. The values are those of the pair with the highest work of separation less the cost of its two cuts, which is the potential's less what the bare slabs gain in DFT. A further search with PET-MAD and D3 then tried IrSb₃(110) with further neutral cuts. Its best pair of endings was relaxed in the same way, with its next if that was within 0.5 J/m², unless the potential put them over 1.5 J/m² behind the first search's best. They're ranked against single points of the first search's leading pair on that build, whose relaxed bare film they use where they share it. In that ranking the cuts' costs are from the bare slabs' DFT energies. Any lead of under 0.4 J/m² then counts as a tie, as does one against a further pair that rests on the cost of a slab whose two faces are unlike. Band edges are those of the unstrained bulk crystals in HSE06, plus any spin–orbit shift, lined up by the atoms' potentials in each slab's middle, and followed to the interface along any field there. The spin–orbit shifts of IrSb₃ are from r²SCAN in VASP.", "check_against_measurements": {"summary": "The valence offsets were compared with published measurements on 103 pairs, whatever face was measured, and the conduction offsets on 40, many of them derived from measured gaps. They were 0.91 and 0.93 eV off (root mean square). Half of the valence offsets were within 0.38 eV, but 19 missed by over 1 eV, and the worst by 3.9 eV. Sorted afterwards, those with a face that is said to be made neutral by a partly filled plane, or with a warning of a field, did no better than predicting no change, and those with a gap of over 6 eV were about 1.2 eV off. The work and the dipole are unchecked. About a fifth of the library was added after this comparison: most of its magnets, ordered alloys and semimetals, every crystal of over 24 atoms, and those with Pr, Nd or a noble gas.", "properties": {"valence offset": {"bar": "missed, with a mean error in a change of 0.92 eV, against a bar of 0.35 and 1.76 for predicting no change", "least_change_taken_as_resolved": "0.95 eV"}, "conduction offset": {"bar": "missed, with a mean error in a change of 0.70 eV, against a bar of 0.35 and 1.42 for predicting no change", "least_change_taken_as_resolved": "0.95 eV"}}}, "known_limit": "Our DFT code often warns that a k-mesh, which is shifted off Γ, lacks the crystal's symmetry. For 107 bulk crystals with that warning, the HSE06 gaps were within 0.1 eV of VASP's. Its effect on the slabs is untested.", "warnings": ["Nothing tests how far the two crystals would react in time, or whether this interface could be grown. Other faces, endings or oxygen contents can give very different values."], "caution": "Some of these results are doubtful; see the notes after them.", "substrate": {"formula": "IrSb3", "space_group": "Im-3", "lattice_lengths_A": [9.291, 9.291, 9.291], "face": "(110)", "cells_in_the_ending": 1, "outer_planes_before_relaxing": "Ir, Sb₃ at 1.1 Å, Sb₂ at 2.2 Å (the cut goes through a plane of Ir₂, and leaves it partly filled, with Ir)", "on_the_relaxed_bare_face": "each element's outermost atom lies at a depth of 0.0 Å for Ir and 0.6 Å for Sb", "hse06_gap_eV": 0.7, "r2scan_rvv10_gap_without_spin_orbit_coupling_eV": 0.42, "spin_orbit_coupling_included": true, "bare_ionisation_energy_eV": null, "bare_electron_affinity_eV": null}, "film": {"formula": "P", "space_group": "Cmce", "lattice_lengths_A": [3.287, 10.659, 4.484], "face": "(010)", "cells_in_the_ending": 1, "outer_planes_before_relaxing": "P₂, P₂ at 2.1 Å", "note": "The lattice lengths are the unstrained crystal's, and the bare levels the strained film's.", "hse06_gap_eV": 0.39, "r2scan_rvv10_gap_without_spin_orbit_coupling_eV": 0.01, "spin_orbit_coupling_included": false, "bare_ionisation_energy_eV": 4.72, "bare_electron_affinity_eV": 4.33}, "fit": "4 cells of P(010) on 1 of IrSb₃(110), with [201] along [1-1-1], in 61.0 Å² and 144 atoms; the film is strained by +3.6% and −0.1% in the plane and +0.1% along its normal", "values": {"valence_offset_eV": -0.17, "conduction_offset_eV": -0.47, "work_of_separation_J_per_m2": null, "shortest_distance_across_A": 2.28, "interface_dipole_eV": null, "alignment": "staggered (type II), with the lower conduction edge in P and the higher valence edge in IrSb₃"}, "standard_errors": {"valence_offset_eV": 0.2, "conduction_offset_eV": 0.2, "interface_dipole_eV": null}, "definitions": {"valence_offset_eV": "The film's valence edge less the substrate's.", "conduction_offset_eV": "The film's conduction edge less the substrate's.", "work_of_separation_J_per_m2": "The energy to part the interface into two relaxed slabs, with the film still strained.", "shortest_distance_across_A": "The shortest distance between an atom of the substrate and one of the film.", "interface_dipole_eV": "How far joining raises the film's levels against the substrate's, from where a common vacuum level puts them.", "standard_errors": "Rough allowances for tied endings, a field in a slab, charge in r²SCAN's bands or a semimetal's gap on the k-mesh. They aren't statistical, and leave out the method's own error."}, "search": ["IrSb₃ ends, before relaxing and in one cell of its face, in Ir, Sb₃ at 1.1 Å, Sb₂ at 2.2 Å (the cut goes through a plane of Ir₂, and leaves it partly filled, with Ir)", "P ends, before relaxing and in one cell of its face, in P₂, P₂ at 2.1 Å"], "other_endings": null, "bonding": "shortest distance across 2.28 Å (P–Ir, the film's atom first); contacts within 1.17 times their covalent radii and 0.7 Å of both atoms' shortest: P–Ir 4.9 per nm² at 2.28–2.40 Å, P–Sb 1.6 per nm² at 2.74 Å", "structure": {"cell_A": [[8.046, 0.0, 0.0], [-2.682, 7.586, 0.0], [0.0, 0.0, 64.0]], "symbols": "Ir Sb Sb Sb Sb Sb Sb Ir Ir Sb Sb Sb Sb Sb Sb Ir Ir Sb Sb Sb Sb Sb Sb Ir Ir Sb Sb Sb Sb Sb Sb Ir Ir Sb Sb Sb Sb Sb Sb Ir Ir Sb Sb Sb Sb Sb Sb Ir Ir Sb Sb Sb Sb Sb Sb Ir Ir Sb Sb Sb Sb Sb Sb Ir P P P P P P P P P P P P P P P P P P P P P P P P P P P P P P P P P P P P P P P P P P P P P P P P P P P P P P P P P P P P P P P P P P P P P P P P P P P P P P P P", "substrate_atoms": 64, "positions_from_the_learned_potential_A": [[4.0, 0.12, 6.66], [2.63, 2.13, 7.28], [4.61, 4.26, 7.35], [0.06, 5.66, 7.44], [5.44, 0.15, 8.68], [6.89, 2.58, 8.64], [-1.62, 6.85, 9.49], [4.06, 5.66, 9.59], [1.31, 1.92, 9.57], [1.71, 4.52, 9.62], [5.26, 3.67, 10.75], [3.61, 1.35, 10.68], [0.05, 5.65, 11.65], [0.04, 1.8, 11.9], [3.68, 6.95, 11.9], [6.7, 3.79, 12.9], [4.02, -0.0, 12.9], [5.33, 5.79, 13.91], [1.68, 0.64, 13.91], [5.33, 1.92, 14.13], [0.04, 3.92, 15.13], [1.68, 6.24, 15.13], [3.68, 3.09, 16.14], [1.34, 1.9, 16.19], [4.02, 5.69, 16.19], [7.05, 0.71, 16.23], [-0.04, 7.46, 17.24], [-1.68, 5.14, 17.24], [5.4, 1.87, 18.25], [2.72, 5.59, 18.47], [1.0, 3.16, 18.47], [4.02, -0.0, 19.47], [6.7, 3.79, 19.47], [2.64, 2.0, 20.48], [4.36, 4.43, 20.48], [-0.04, 5.72, 20.7], [5.4, 0.13, 21.7], [7.05, 2.45, 21.7], [-1.68, 6.88, 22.71], [4.02, 5.69, 22.76], [1.34, 1.9, 22.76], [1.68, 4.5, 22.8], [5.33, 3.67, 23.81], [3.68, 1.34, 23.81], [0.04, 5.66, 24.82], [0.04, 1.8, 25.04], [3.68, 6.95, 25.04], [-1.34, 3.79, 26.04], [4.02, -0.0, 26.04], [5.33, 5.79, 27.03], [1.69, 0.64, 27.08], [5.32, 1.92, 27.22], [0.02, 3.9, 28.3], [1.64, 6.24, 28.27], [3.61, 3.15, 29.15], [1.35, 1.87, 29.39], [3.98, 5.71, 29.3], [7.05, 0.7, 29.31], [0.09, 7.43, 30.46], [-1.73, 5.19, 30.36], [5.23, 1.87, 31.11], [2.63, 5.64, 31.55], [0.89, 3.28, 31.62], [6.47, 3.74, 32.57], [3.73, 0.89, 57.34], [1.55, 6.34, 57.33], [4.23, 1.6, 55.27], [6.42, 1.85, 55.26], [2.38, 7.52, 52.05], [0.19, 7.26, 52.04], [5.56, 0.62, 49.96], [5.07, 2.77, 49.95], [3.73, 0.88, 46.72], [1.54, 6.31, 46.71], [4.22, 1.57, 44.63], [6.41, 1.82, 44.62], [2.38, 7.52, 41.38], [0.19, 7.26, 41.37], [5.56, 0.62, 39.29], [5.07, 2.77, 39.28], [3.76, 1.08, 36.07], [1.7, 6.53, 36.15], [4.27, 1.65, 33.94], [6.44, 2.03, 34.12], [3.73, 6.58, 57.34], [4.23, 4.44, 57.33], [4.23, 7.29, 55.27], [-1.63, 7.53, 55.26], [5.07, 5.62, 52.05], [2.88, 5.36, 52.04], [5.56, 6.31, 49.96], [-0.3, 0.88, 49.95], [3.73, 6.57, 46.72], [4.22, 4.42, 46.71], [4.22, 7.26, 44.63], [-1.64, 7.51, 44.62], [5.07, 5.62, 41.38], [2.88, 5.36, 41.37], [5.56, 6.31, 39.29], [-0.3, 0.88, 39.28], [3.89, 6.73, 35.88], [4.32, 4.57, 35.67], [4.37, 7.5, 33.82], [-1.46, 7.59, 33.9], [1.05, 2.79, 57.34], [1.55, 0.65, 57.33], [1.55, 3.49, 55.27], [3.73, 3.74, 55.26], [2.38, 1.83, 52.05], [0.19, 1.57, 52.04], [2.88, 2.52, 49.96], [2.38, 4.67, 49.95], [1.04, 2.77, 46.72], [1.54, 0.62, 46.71], [1.54, 3.47, 44.63], [3.73, 3.72, 44.62], [2.38, 1.83, 41.38], [0.19, 1.57, 41.37], [2.88, 2.52, 39.29], [2.38, 4.67, 39.28], [1.02, 2.77, 36.11], [1.6, 0.64, 36.05], [1.77, 3.55, 34.19], [4.25, 3.9, 33.5], [-1.63, 4.68, 57.34], [6.91, 2.55, 57.33], [-1.14, 5.39, 55.27], [1.05, 5.64, 55.26], [-0.3, 3.72, 52.05], [5.56, 3.47, 52.04], [0.19, 4.41, 49.96], [-0.3, 6.57, 49.95], [-1.64, 4.67, 46.72], [6.9, 2.52, 46.71], [-1.15, 5.36, 44.63], [1.04, 5.62, 44.62], [-0.3, 3.72, 41.38], [5.56, 3.47, 41.37], [0.19, 4.41, 39.29], [-0.3, 6.57, 39.28], [-1.59, 4.78, 36.14], [6.87, 2.61, 36.22], [-0.97, 5.38, 34.07], [1.19, 5.67, 34.16]], "relaxed_positions_A": [[4.0, 0.12, 6.66], [2.63, 2.13, 7.28], [4.61, 4.26, 7.35], [0.06, 5.66, 7.44], [5.44, 0.15, 8.68], [6.89, 2.58, 8.64], [-1.62, 6.85, 9.49], [4.06, 5.66, 9.59], [1.31, 1.92, 9.57], [1.71, 4.52, 9.62], [5.26, 3.67, 10.75], [3.61, 1.35, 10.68], [0.05, 5.65, 11.65], [0.04, 1.8, 11.9], [3.68, 6.95, 11.9], [6.7, 3.79, 12.9], [4.02, 0.0, 12.9], [5.33, 5.79, 13.91], [1.68, 0.64, 13.91], [5.33, 1.92, 14.13], [0.04, 3.92, 15.13], [1.68, 6.24, 15.13], [3.68, 3.09, 16.14], [1.34, 1.9, 16.19], [4.02, 5.69, 16.19], [7.05, 0.71, 16.23], [-0.04, 7.46, 17.24], [-1.68, 5.14, 17.24], [5.4, 1.87, 18.25], [2.72, 5.59, 18.47], [1.0, 3.16, 18.47], [4.02, 0.0, 19.47], [6.7, 3.79, 19.47], [2.64, 2.0, 20.48], [4.36, 4.43, 20.48], [-0.04, 5.72, 20.7], [5.4, 0.13, 21.7], [7.05, 2.45, 21.7], [-1.68, 6.88, 22.71], [4.02, 5.69, 22.76], [1.34, 1.9, 22.76], [1.68, 4.5, 22.8], [5.33, 3.67, 23.81], [3.68, 1.34, 23.81], [0.04, 5.66, 24.82], [0.04, 1.8, 25.04], [3.68, 6.95, 25.04], [-1.34, 3.79, 26.04], [4.02, 0.0, 26.04], [5.33, 5.8, 27.04], [1.68, 0.64, 27.09], [5.33, 1.92, 27.25], [0.0, 3.87, 28.33], [1.64, 6.21, 28.25], [3.62, 3.12, 29.21], [1.34, 1.85, 29.4], [3.97, 5.68, 29.3], [7.04, 0.7, 29.38], [0.04, 7.38, 30.42], [-1.76, 5.16, 30.42], [5.23, 1.87, 31.21], [2.58, 5.7, 31.52], [0.91, 3.3, 31.67], [6.49, 3.77, 32.66], [3.71, 0.86, 57.43], [1.52, 6.31, 57.43], [4.2, 1.57, 55.36], [6.39, 1.82, 55.36], [2.36, 7.49, 52.15], [0.17, 7.23, 52.14], [5.53, 0.59, 50.06], [5.04, 2.74, 50.05], [3.7, 0.85, 46.81], [1.51, 6.28, 46.8], [4.19, 1.54, 44.72], [6.38, 1.8, 44.72], [2.36, 7.49, 41.48], [0.17, 7.23, 41.47], [5.53, 0.59, 39.39], [5.04, 2.74, 39.38], [3.77, 1.08, 36.22], [1.7, 6.51, 36.24], [4.23, 1.68, 34.07], [6.43, 2.02, 34.19], [3.71, 6.55, 57.43], [4.2, 4.41, 57.43], [4.2, 7.26, 55.36], [-1.66, 7.51, 55.36], [5.04, 5.59, 52.15], [2.85, 5.34, 52.14], [5.53, 6.28, 50.06], [-0.32, 0.85, 50.05], [3.7, 6.54, 46.81], [4.19, 4.39, 46.8], [4.19, 7.23, 44.72], [-1.66, 7.49, 44.72], [5.04, 5.59, 41.48], [2.85, 5.34, 41.47], [5.53, 6.28, 39.39], [-0.32, 0.85, 39.38], [3.9, 6.74, 36.03], [4.34, 4.57, 35.82], [4.38, 7.46, 33.96], [-1.46, 7.55, 34.03], [1.02, 2.76, 57.43], [1.52, 0.62, 57.43], [1.52, 3.46, 55.36], [3.71, 3.71, 55.36], [2.36, 1.8, 52.15], [0.17, 1.54, 52.14], [2.85, 2.49, 50.06], [2.36, 4.64, 50.05], [1.02, 2.75, 46.81], [1.51, 0.59, 46.8], [1.51, 3.44, 44.72], [3.7, 3.69, 44.72], [2.36, 1.8, 41.48], [0.17, 1.54, 41.47], [2.85, 2.49, 39.39], [2.36, 4.64, 39.38], [1.0, 2.76, 36.17], [1.61, 0.63, 36.16], [1.79, 3.54, 34.26], [4.3, 3.93, 33.62], [-1.66, 4.66, 57.43], [6.89, 2.52, 57.43], [-1.16, 5.36, 55.36], [1.03, 5.61, 55.36], [-0.32, 3.69, 52.15], [5.53, 3.44, 52.14], [0.17, 4.39, 50.06], [-0.32, 6.54, 50.05], [-1.66, 4.64, 46.81], [6.87, 2.49, 46.8], [-1.17, 5.33, 44.72], [1.02, 5.59, 44.72], [-0.32, 3.69, 41.48], [5.53, 3.44, 41.47], [0.17, 4.39, 39.39], [-0.32, 6.54, 39.38], [-1.56, 4.76, 36.27], [6.85, 2.57, 36.3], [-0.95, 5.35, 34.18], [1.21, 5.68, 34.22]], "largest_force_eV_per_A": 0.05}, "notes_on_the_results": {"warnings": ["IrSb₃'s bare levels, and so the dipole, are those of its partly filled plane, and may be far from a real surface's. So may the line-up, where the crystals hardly bond.", "r²SCAN all but closes P's gap, so its edges are less sure.", "In r²SCAN's narrower gaps the two crystals' bands overlap, so charge that passes between them may make the offsets too small."], "why_null": "Values of bare_ionisation_energy_eV, bare_electron_affinity_eV, work_of_separation_J_per_m2, interface_dipole_eV and other_endings that aren't known to be sound are left out."}, "run_times": ["structure search with the learned potential PET-MAD and D3 (144 atoms): 470 s on 16 vCPUs (AMD EPYC).", "r²SCAN+rVV10 potentials and edges of a bulk crystal in our DFT code, 2 runs (4 to 16 atoms): 6 to 8 s each on 16 vCPUs (AMD EPYC).", "HSE06 band edges of a bulk crystal in our DFT code, 2 runs (4 to 16 atoms): 7 to 13 s each on 16 vCPUs (AMD EPYC).", "r²SCAN+rVV10 relaxation of a slab in our DFT code, 3 runs (64 to 144 atoms): 78 to 1,074 s each on 16 vCPUs (Intel Xeon).", "r²SCAN+rVV10 single point of a slab in our DFT code, 3 runs (64 to 144 atoms): 85 to 295 s each on 16 vCPUs (AMD EPYC, Intel Xeon).", "structure search with the learned potential PET-MAD and D3 (144 atoms): 259 s on 16 vCPUs (AMD EPYC).", "r²SCAN+rVV10 single point of a slab in our DFT code, 6 runs (64 to 144 atoms): 81 to 275 s each on 16 vCPUs (AMD EPYC, Intel Xeon).", "r²SCAN+rVV10 single point of a slab in our DFT code (80 atoms): 66 s on 8 vCPUs (AMD EPYC).", "potentials and band edges of a bulk crystal in our DFT code, in r²SCAN+rVV10, 2 runs (4 to 16 atoms): 3 to 7 s each on 16 vCPUs (AMD EPYC, Intel Xeon).", "r²SCAN+rVV10 relaxation of a slab in our DFT code, 2 runs (144 atoms): 210 to 1,009 s each on 16 vCPUs (AMD EPYC).", "r²SCAN+rVV10 relaxation of a slab in our DFT code, 2 runs (64 atoms): 164 to 190 s each on 8 vCPUs (AMD EPYC, Intel Xeon).", "energies of bare slabs, with their faces cut and relaxed, in the learned potential PET-MAD with D3, 2 runs (64 atoms): 38 to 43 s each on 4 vCPUs (AMD EPYC).", "HSE06 band edges of IrSb₃, at listed points and over the zone, in our DFT code (16 atoms): 13 s on 16 vCPUs (AMD EPYC).", "HSE06 band edges of P, at listed points and over the zone, in our DFT code (4 atoms): 12 s on 16 vCPUs (AMD EPYC)."]}